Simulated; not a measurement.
{"material": "F-43m ZrCoBi(110) on P3₁21 Te(10-10)", "family": "junctions of semiconductors and insulators", "design": {"substrate": "Te", "film": "ZrCoBi", "fit": 1}, "method": "One abrupt interface between two stoichiometric slabs in vacuum, at 0 K, with the film strained to the substrate. Indices are on the axes of each space group's standard setting. Each crystal was relaxed beforehand in r²SCAN+rVV10 in VASP. The learned potential PET-MAD ranked its faces and endings, and with D3 chose the arrangement, and but for magnetic metals and some other magnets set the film's thinning and inner displacements and each slab's far face, which DFT holds as they are. r²SCAN+rVV10 in our DFT code (PAW, 480 eV, dipole correction) relaxed up to 6 Å on each side of the interface, and the same atoms of each slab alone, for up to three pairs of endings. The values are those of the pair with the highest work of separation less the cost of its two cuts, which is the potential's less what the bare slabs gain in DFT. Band edges are those of the unstrained bulk crystals in HSE06, plus any spin–orbit shift from r²SCAN in VASP, lined up by the atoms' potentials in each slab's middle, and followed to the interface along any field there.", "check_against_measurements": {"summary": "The valence offsets were compared with published measurements on 103 pairs, whatever face was measured, and the conduction offsets on 40, many of them derived from measured gaps. They were 0.91 and 0.93 eV off (root mean square). Half of the valence offsets were within 0.38 eV, but 19 missed by over 1 eV, and the worst by 3.9 eV. Sorted afterwards, those with a face that is said to be made neutral by a partly filled plane, or with a warning of a field, did no better than predicting no change, and those with a gap of over 6 eV were about 1.2 eV off. The work and the dipole are unchecked. About a fifth of the library was added after this comparison: most of its magnets, ordered alloys and semimetals, every crystal of over 24 atoms, and those with Pr, Nd or a noble gas.", "properties": {"valence offset": {"bar": "missed, with a mean error in a change of 0.92 eV, against a bar of 0.35 and 1.76 for predicting no change", "least_change_taken_as_resolved": "0.95 eV"}, "conduction offset": {"bar": "missed, with a mean error in a change of 0.70 eV, against a bar of 0.35 and 1.42 for predicting no change", "least_change_taken_as_resolved": "0.95 eV"}}}, "known_limit": "Our DFT code often warns that a k-mesh, which is shifted off Γ, lacks the crystal's symmetry. For 107 bulk crystals with that warning, the HSE06 gaps were within 0.1 eV of VASP's. Its effect on the slabs is untested.", "warnings": ["Nothing tests how far the two crystals would react in time, or whether this interface could be grown. Other faces, endings or oxygen contents can give very different values."], "caution": "Some of these results are doubtful; see the notes after them.", "substrate": {"formula": "Te", "space_group": "P3_121", "lattice_lengths_A": [4.467, 4.467, 5.95], "face": "(10-10)", "cells_in_the_ending": 1, "outer_planes_before_relaxing": "Te, Te at 1.0 Å, Te at 2.1 Å", "hse06_gap_eV": 0.41, "r2scan_rvv10_gap_without_spin_orbit_coupling_eV": 0.34, "spin_orbit_coupling_included": true, "bare_ionisation_energy_eV": 4.7, "bare_electron_affinity_eV": 4.29}, "film": {"formula": "ZrCoBi", "space_group": "F-43m", "lattice_lengths_A": [6.167, 6.167, 6.167], "face": "(110)", "cells_in_the_ending": 1, "outer_planes_before_relaxing": "ZrCoBi, ZrCoBi at 2.2 Å", "on_the_relaxed_bare_face": "each element's outermost atom lies at a depth of 0.0 Å for Bi, 0.5 Å for Zr and 0.5 Å for Co", "note": "The lattice lengths are the unstrained crystal's, and the bare levels the strained film's.", "hse06_gap_eV": 1.3, "r2scan_rvv10_gap_without_spin_orbit_coupling_eV": 1.14, "spin_orbit_coupling_included": true, "bare_ionisation_energy_eV": 4.55, "bare_electron_affinity_eV": 3.26}, "fit": "1 cell of ZrCoBi(110) on 1 of Te(10-10), with [1-10] along [1-210], in 26.6 Å² and 51 atoms; the film is strained by +2.4% and −3.5% in the plane and +0.1% along its normal", "values": {"valence_offset_eV": -0.36, "conduction_offset_eV": 0.52, "work_of_separation_J_per_m2": 1.54, "shortest_distance_across_A": 2.53, "interface_dipole_eV": -0.51, "alignment": "straddling (type I), with the lower conduction edge in Te and the higher valence edge in Te"}, "standard_errors": {}, "definitions": {"valence_offset_eV": "The film's valence edge less the substrate's.", "conduction_offset_eV": "The film's conduction edge less the substrate's.", "work_of_separation_J_per_m2": "The energy to part the interface into two relaxed slabs, with the film still strained.", "shortest_distance_across_A": "The shortest distance between an atom of the substrate and one of the film.", "interface_dipole_eV": "How far joining raises the film's levels against the substrate's, from where a common vacuum level puts them."}, "search": ["the learned potential PET-MAD, with D3's dispersion, relaxed 32 placings, and has a work of separation of 1.69 J/m² for this one", "Te ends, before relaxing and in one cell of its face, in Te, Te at 1.0 Å, Te at 2.1 Å", "ZrCoBi ends, before relaxing and in one cell of its face, in ZrCoBi, ZrCoBi at 2.2 Å"], "other_endings": [], "bonding": "shortest distance across 2.53 Å (Co–Te, the film's atom first); contacts within 1.17 times their covalent radii and 0.7 Å of both atoms' shortest: Co–Te 3.8 per nm² at 2.53 Å, Zr–Te 7.5 per nm² at 2.92–2.95 Å", "structure": {"cell_A": [[4.467, 0.0, 0.0], [0.0, 5.95, 0.0], [0.0, 0.0, 60.48]], "symbols": "Te Te Te Te Te Te Te Te Te Te Te Te Te Te Te Te Te Te Zr Co Bi Zr Co Bi Zr Co Bi Zr Co Bi Zr Co Bi Zr Co Bi Zr Co Bi Zr Co Bi Zr Co Bi Zr Co Bi Zr Co Bi", "substrate_atoms": 18, "positions_from_the_learned_potential_A": [[2.75, 5.84, 7.36], [1.07, 1.9, 8.28], [2.82, 3.88, 9.39], [0.57, 5.94, 11.29], [3.28, 1.98, 12.3], [0.59, 3.97, 13.32], [2.83, 0.0, 15.14], [1.05, 1.98, 16.17], [2.83, 3.97, 17.19], [0.59, 0.0, 19.01], [3.28, 1.98, 20.04], [0.59, 3.97, 21.06], [2.83, 0.0, 22.88], [1.05, 1.98, 23.9], [2.92, 4.03, 25.09], [0.4, 0.17, 26.62], [3.09, 1.95, 27.58], [0.9, 4.53, 29.22], [3.16, 4.75, 52.7], [0.92, 0.27, 52.68], [3.16, 1.79, 53.12], [0.93, 1.7, 50.77], [3.16, 3.26, 50.71], [0.93, 4.66, 50.62], [3.16, 4.72, 48.5], [0.93, 0.25, 48.5], [3.16, 1.73, 48.54], [0.93, 1.73, 46.35], [3.16, 3.22, 46.35], [0.93, 4.69, 46.35], [3.16, 4.7, 44.17], [0.93, 0.25, 44.17], [3.16, 1.72, 44.17], [0.93, 1.73, 41.98], [3.16, 3.22, 41.98], [0.93, 4.69, 41.98], [3.16, 4.7, 39.8], [0.93, 0.25, 39.8], [3.16, 1.72, 39.8], [0.93, 1.73, 37.62], [3.16, 3.22, 37.62], [0.93, 4.69, 37.62], [3.16, 4.71, 35.46], [0.93, 0.25, 35.48], [3.16, 1.73, 35.44], [0.93, 1.71, 33.22], [3.16, 3.23, 33.28], [0.93, 4.67, 33.33], [3.16, 4.66, 31.12], [0.92, 0.18, 31.19], [3.16, 1.68, 31.02]], "relaxed_positions_A": [[2.75, 5.84, 7.36], [1.07, 1.9, 8.28], [2.82, 3.88, 9.39], [0.57, 5.94, 11.29], [3.28, 1.98, 12.3], [0.59, 3.97, 13.32], [2.83, 0.0, 15.14], [1.05, 1.98, 16.17], [2.83, 3.97, 17.19], [0.59, 0.0, 19.01], [3.28, 1.98, 20.04], [0.59, 3.97, 21.06], [2.83, 0.0, 22.88], [1.05, 1.98, 23.9], [2.9, 3.99, 25.05], [0.5, 0.17, 26.64], [3.12, 1.85, 27.55], [0.88, 4.53, 29.22], [3.14, 4.71, 52.74], [0.9, 0.23, 52.73], [3.14, 1.75, 53.16], [0.91, 1.66, 50.82], [3.14, 3.22, 50.75], [0.9, 4.62, 50.66], [3.14, 4.68, 48.54], [0.91, 0.21, 48.54], [3.14, 1.69, 48.58], [0.91, 1.69, 46.39], [3.14, 3.18, 46.39], [0.91, 4.65, 46.39], [3.14, 4.66, 44.21], [0.91, 0.21, 44.21], [3.14, 1.68, 44.21], [0.91, 1.69, 42.03], [3.14, 3.18, 42.03], [0.91, 4.65, 42.03], [3.14, 4.66, 39.85], [0.91, 0.21, 39.85], [3.14, 1.68, 39.85], [0.91, 1.69, 37.67], [3.14, 3.18, 37.67], [0.91, 4.65, 37.67], [3.14, 4.67, 35.5], [0.91, 0.2, 35.49], [3.14, 1.68, 35.48], [0.9, 1.68, 33.28], [3.14, 3.18, 33.29], [0.91, 4.64, 33.35], [3.14, 4.61, 31.12], [0.9, 0.14, 31.2], [3.13, 1.62, 31.05]], "largest_force_eV_per_A": 0.059}, "notes_on_the_results": {"warnings": ["Alone, the slab of ZrCoBi has states deep in its gap, as a face that isn't fully reconstructed does. Its bare levels, the dipole and the work may therefore be far from a real surface's, and so may the line-up where the crystals hardly bond.", "The joined cell has next to no gap in r²SCAN, so the offsets depend on how the states there are filled.", "The crystals have begun to react or mix, and the values include that. These atoms have lost at least half of their shortest bonds to their own crystal, and are bonded to the other: 1 Te of Te (from Te to Co)."]}, "run_times": ["structure search with the learned potential PET-MAD and D3 (51 atoms): 124 s on 16 vCPUs (Intel Xeon).", "r²SCAN+rVV10 potentials and edges of a bulk crystal in our DFT code, 2 runs (3 atoms): 4 to 6 s each on 16 vCPUs (AMD EPYC).", "HSE06 band edges of a bulk crystal in our DFT code, 2 runs (3 atoms): 7 to 12 s each on 16 vCPUs (AMD EPYC, Intel Xeon).", "r²SCAN+rVV10 relaxation of a slab in our DFT code, 3 runs (18 to 51 atoms): 44 to 310 s each on 16 vCPUs (Intel Xeon).", "r²SCAN+rVV10 single point of a slab in our DFT code, 3 runs (18 to 51 atoms): 11 to 249 s each on 16 vCPUs (AMD EPYC, Intel Xeon)."]}